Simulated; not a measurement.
{"formula": "WTe3", "space_group": "P2_1/c", "property": "electric field gradients and quadrupole couplings", "method": {"name": "r²SCAN+rVV10", "program": "dft", "known_error": "In our tests on 74 crystals, 83 quadrupole couplings of various elements lay typically 10% from the measured ones, and within 25% four times in five, though small ones can be far off."}, "notes": ["The gradients are for atoms at rest. Vzz is the tensor's principal value of largest size. A site's number counts its element's sites in the structure's order.", "Spin–orbit coupling is left out, which can move the gradients at and beside W and Te. In our tests it moved some heavy elements' by next to nothing, and Bi's in Bi₂Se₃ by over half.", "We haven't compared a gradient at W1 and W2 with measurement, so the known error doesn't cover it."], "caution": "Some of these results are doubtful; see the notes after them.", "values": {"sites": {"W1": {"Vzz_1e21_V_per_m2": -9.43, "asymmetry": 0.7}, "W2": {"Vzz_1e21_V_per_m2": 7.3, "asymmetry": 0.18}, "Te1": {"Vzz_1e21_V_per_m2": 58.0, "asymmetry": 0.76, "Vzz_axis": "towards a neighbouring Te"}, "Te2": {"Vzz_1e21_V_per_m2": 56.5, "asymmetry": 0.75, "Vzz_axis": "towards a neighbouring Te"}, "Te3": {"Vzz_1e21_V_per_m2": -13.9, "asymmetry": 0.72, "Vzz_axis": "at 24° to its shortest bond (to W)"}, "Te4": {"Vzz_1e21_V_per_m2": -54.1, "asymmetry": 0.28, "Vzz_axis": "at 39° to its shortest bond (to W)"}, "Te5": {"Vzz_1e21_V_per_m2": 36.1, "asymmetry": 0.79, "Vzz_axis": "towards a neighbouring Te"}, "Te6": {"Vzz_1e21_V_per_m2": 43.0, "asymmetry": 0.48, "Vzz_axis": "towards a neighbouring Te"}}}, "structure": {"cell": {"a": 8.12, "b": 10.859, "c": 11.233, "beta": 116.13}, "sites": [["W", "4e", 0.0036, -0.0093, 0.1363], ["W", "4e", 0.0311, 0.7369, 0.5186], ["Te", "4e", 0.1752, 0.127, 0.7253], ["Te", "4e", 0.1771, 0.1209, 0.386], ["Te", "4e", 0.2707, 0.1014, 0.0913], ["Te", "4e", 0.2752, 0.5643, 0.0901], ["Te", "4e", 0.2822, 0.6551, 0.4412], ["Te", "4e", 0.2884, 0.6656, 0.7552]], "relaxed_in": "r²SCAN+rVV10", "starting_structure": "a guess, made by putting other elements into another crystal's structure, and relaxing or resizing it with learned potentials"}, "ground_state": {"method": "r²SCAN+rVV10", "program": "dft", "energy_above_hull_meV_per_atom": 79, "magnetic_order": "none"}, "notes_on_the_results": {"notes": ["By Löwdin's projections, Te1's p orbital along the axis of Vzz holds 1.09 electrons, and the two across it 1.55 each on average; Te2's p orbital along the axis of Vzz holds 1.10 electrons, and the two across it 1.55 each on average; Te4's p orbital along the axis of Vzz holds 1.64 electrons, and the two across it 1.19 each on average. These counts move charge from anions to cations, so they compare only between sites with like neighbours, and to about 0.03 electron. In our tests such counts followed large changes of a gradient, but not always those of about 10%.", "At W1 and W2, a coarser mesh of k-points may change the gradient by up to a quarter, or by 0.04 × 10²¹ V/m² where it is small."]}, "run_times": {"this_property": ["r²SCAN+rVV10 single point with electric field gradients, 2 runs (32 atoms): 43 s (60 k-points) and 81 s (120 k-points) on 16 vCPUs (AMD EPYC).", "r²SCAN+rVV10 single point (32 atoms, 120 k-points): 2.1 min on 16 vCPUs (AMD EPYC).", "Together these used 67 vCPU-minutes."]}}